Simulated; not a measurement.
{"formula": "Bi2Mo3O12", "space_group": "C2/c", "property": "infrared spectrum", "method": {"name": "r²SCAN, from the harmonic vibrations at Γ and the Born charges", "program": "dft", "known_error": "In our tests of r²SCAN on 200 measured infrared and Raman lines of 41 crystals, half of the frequencies were within 1.6% and nine in ten within 7%, soft ones worst, but no intensity was compared with a measurement."}, "notes": ["By symmetry, the optical modes are 25Ag + 26Bg, seen in Raman spectra alone; and 24Au + 24Bu, seen in infrared spectra alone.", "Only a few kinds of bond are examined in naming a mode's motion, so it may also stretch others.", "The lines are at their harmonic, transverse frequencies. Stability away from Γ wasn't calculated. Intensities are areas, averaged over directions and for a mole of the formula as it's written. A relative one has the largest as 100, and is null where symmetry forbids the line. Brackets give the direction of the field that is absorbed. Only the main shares of the kinetic energy are given.", "The values leave out spin–orbit coupling.", "The remaining notes are on the crystal's structure and ground state.", "With spin–orbit coupling a gap in r²SCAN is usually too narrow, so it needn't be nearer the real one than the gap without."], "caution": "The crystal's structure or ground state is in some doubt; see the notes after the results.", "structure": {"cell": {"a": 7.685, "b": 11.733, "c": 11.493, "beta": 108.81}, "sites": [["Bi", "8f", 0.1665, 0.1153, 0.093], ["Mo", "4e", 0, 0.8757, 0.25], ["Mo", "8f", 0.1449, 0.393, 0.5524], ["O", "8f", 0.0579, 0.4614, 0.9211], ["O", "8f", 0.0573, 0.2902, 0.4428], ["O", "8f", 0.1166, 0.2038, 0.8848], ["O", "8f", 0.1375, 0.0455, 0.4619], ["O", "8f", 0.1709, 0.0386, 0.7218], ["O", "8f", 0.2305, 0.3208, 0.6929]], "relaxed_in": "r²SCAN", "starting_structure": "a guess, made by putting other elements into another crystal's structure, and relaxing or resizing it with learned potentials"}, "values": {"infrared_active_lines": 48, "strongest_line_cm-1": 571, "its_intensity_km_per_mol": 5042, "total_intensity_km_per_mol": 20763, "highest_polar_longitudinal_frequency_cm-1": 964, "lines": [{"frequency_cm-1": 36, "symmetry": "Au (∥ b)", "relative_intensity": 0, "raman_active": false, "kinetic_energy": "Bi 40%, Mo 35%, O 25%"}, {"frequency_cm-1": 41, "symmetry": "Bu (⊥ b)", "relative_intensity": 0, "raman_active": false, "kinetic_energy": "Bi 68%, Mo 16%, O 16%"}, {"frequency_cm-1": 45, "symmetry": "Bg", "relative_intensity": null, "raman_active": true, "kinetic_energy": "Bi 60%, Mo 21%, O 19%"}, {"frequency_cm-1": 66, "symmetry": "Ag", "relative_intensity": null, "raman_active": true, "kinetic_energy": "Bi 94%"}, {"frequency_cm-1": 66, "symmetry": "Au (∥ b)", "relative_intensity": 0, "raman_active": false, "kinetic_energy": "Mo 48%, O 28%, Bi 24%", "motion": "shifts MoO₄ groups"}, {"frequency_cm-1": 70, "symmetry": "Ag", "relative_intensity": null, "raman_active": true, "kinetic_energy": "Bi 41%, Mo 40%, O 19%"}, {"frequency_cm-1": 70, "symmetry": "Bg", "relative_intensity": null, "raman_active": true, "kinetic_energy": "Bi 65%, Mo 24%"}, {"frequency_cm-1": 74, "symmetry": "Au (∥ b)", "relative_intensity": 3, "raman_active": false, "kinetic_energy": "Bi 61%, Mo 23%, O 16%"}, {"frequency_cm-1": 77, "symmetry": "Ag", "relative_intensity": null, "raman_active": true, "kinetic_energy": "Bi 81%"}, {"frequency_cm-1": 84, "symmetry": "Bg", "relative_intensity": null, "raman_active": true, "kinetic_energy": "Bi 50%, O 26%, Mo 25%"}, {"frequency_cm-1": 86, "symmetry": "Bu (⊥ b)", "relative_intensity": 5, "raman_active": false, "kinetic_energy": "Mo 38%, Bi 36%, O 26%", "motion": "shifts MoO₄ groups"}, {"frequency_cm-1": 90, "symmetry": "Ag", "relative_intensity": null, "raman_active": true, "kinetic_energy": "Bi 66%, Mo 22%"}, {"frequency_cm-1": 91, "symmetry": "Bu (⊥ b)", "relative_intensity": 11, "raman_active": false, "kinetic_energy": "Bi 42%, Mo 35%, O 22%"}, {"frequency_cm-1": 95, "symmetry": "Bg", "relative_intensity": null, "raman_active": true, "kinetic_energy": "Mo 40%, Bi 38%, O 22%"}, {"frequency_cm-1": 96, "symmetry": "Bu (⊥ b)", "relative_intensity": 5, "raman_active": false, "kinetic_energy": "Mo 52%, O 26%, Bi 21%", "motion": "shifts MoO₄ groups"}, {"frequency_cm-1": 96, "symmetry": "Ag", "relative_intensity": null, "raman_active": true, "kinetic_energy": "Mo 52%, O 43%", "motion": "shifts MoO₄ groups"}, {"frequency_cm-1": 96, "symmetry": "Au (∥ b)", "relative_intensity": 0, "raman_active": false, "kinetic_energy": "Bi 73%"}, {"frequency_cm-1": 101, "symmetry": "Au (∥ b)", "relative_intensity": 4, "raman_active": false, "kinetic_energy": "O 37%, Mo 36%, Bi 26%", "motion": "shifts MoO₄ groups"}, {"frequency_cm-1": 107, "symmetry": "Bg", "relative_intensity": null, "raman_active": true, "kinetic_energy": "Bi 64%, Mo 19%, O 17%"}, {"frequency_cm-1": 109, "symmetry": "Bu (⊥ b)", "relative_intensity": 6, "raman_active": false, "kinetic_energy": "O 56%, Mo 39%", "motion": "shifts MoO₄ groups"}, {"frequency_cm-1": 118, "symmetry": "Bg", "relative_intensity": null, "raman_active": true, "kinetic_energy": "O 70%, Mo 25%"}, {"frequency_cm-1": 131, "symmetry": "Au (∥ b)", "relative_intensity": 2, "raman_active": false, "kinetic_energy": "Mo 53%, O 34%", "motion": "shifts MoO₄ groups"}, {"frequency_cm-1": 134, "symmetry": "Bu (⊥ b)", "relative_intensity": 10, "raman_active": false, "kinetic_energy": "O 42%, Mo 38%, Bi 21%", "motion": "shifts MoO₄ groups"}, {"frequency_cm-1": 139, "symmetry": "Ag", "relative_intensity": null, "raman_active": true, "kinetic_energy": "O 53%, Mo 46%", "motion": "shifts MoO₄ groups"}, {"frequency_cm-1": 141, "symmetry": "Bg", "relative_intensity": null, "raman_active": true, "kinetic_energy": "Mo 52%, O 40%", "motion": "shifts MoO₄ groups"}, {"frequency_cm-1": 154, "symmetry": "Bu (⊥ b)", "relative_intensity": 0, "raman_active": false, "kinetic_energy": "O 75%, Mo 21%", "motion": "turns MoO₄ groups"}, {"frequency_cm-1": 156, "symmetry": "Ag", "relative_intensity": null, "raman_active": true, "kinetic_energy": "O 80%, Mo 18%"}, {"frequency_cm-1": 160, "symmetry": "Bu (⊥ b)", "relative_intensity": 3, "raman_active": false, "kinetic_energy": "O 89%", "motion": "turns MoO₄ groups"}, {"frequency_cm-1": 166, "symmetry": "Au (∥ b)", "relative_intensity": 0, "raman_active": false, "kinetic_energy": "O 91%", "motion": "turns MoO₄ groups"}, {"frequency_cm-1": 170, "symmetry": "Bg", "relative_intensity": null, "raman_active": true, "kinetic_energy": "O 61%, Mo 37%"}, {"frequency_cm-1": 180, "symmetry": "Bu (⊥ b)", "relative_intensity": 3, "raman_active": false, "kinetic_energy": "O 96%", "motion": "turns MoO₄ groups"}, {"frequency_cm-1": 182, "symmetry": "Bg", "relative_intensity": null, "raman_active": true, "kinetic_energy": "O 63%, Mo 36%"}, {"frequency_cm-1": 183, "symmetry": "Ag", "relative_intensity": null, "raman_active": true, "kinetic_energy": "O 66%, Mo 33%"}, {"frequency_cm-1": 189, "symmetry": "Au (∥ b)", "relative_intensity": 2, "raman_active": false, "kinetic_energy": "O 94%", "motion": "turns MoO₄ groups"}, {"frequency_cm-1": 192, "symmetry": "Ag", "relative_intensity": null, "raman_active": true, "kinetic_energy": "O 75%, Mo 24%"}, {"frequency_cm-1": 201, "symmetry": "Bg", "relative_intensity": null, "raman_active": true, "kinetic_energy": "O 83%, Mo 17%", "motion": "turns MoO₄ groups"}, {"frequency_cm-1": 212, "symmetry": "Bu (⊥ b)", "relative_intensity": 0, "raman_active": false, "kinetic_energy": "O 94%", "motion": "turns MoO₄ groups"}, {"frequency_cm-1": 212, "symmetry": "Bg", "relative_intensity": null, "raman_active": true, "kinetic_energy": "O 79%, Mo 20%", "motion": "turns MoO₄ groups"}, {"frequency_cm-1": 217, "symmetry": "Ag", "relative_intensity": null, "raman_active": true, "kinetic_energy": "O 95%", "motion": "turns MoO₄ groups"}, {"frequency_cm-1": 219, "symmetry": "Au (∥ b)", "relative_intensity": 1, "raman_active": false, "kinetic_energy": "O 84%", "motion": "turns MoO₄ groups"}, {"frequency_cm-1": 220, "symmetry": "Bg", "relative_intensity": null, "raman_active": true, "kinetic_energy": "O 95%", "motion": "turns MoO₄ groups"}, {"frequency_cm-1": 240, "symmetry": "Bu (⊥ b)", "relative_intensity": 0, "raman_active": false, "kinetic_energy": "O 95%", "motion": "turns MoO₄ groups"}, {"frequency_cm-1": 244, "symmetry": "Au (∥ b)", "relative_intensity": 1, "raman_active": false, "kinetic_energy": "O 95%", "motion": "turns MoO₄ groups"}, {"frequency_cm-1": 248, "symmetry": "Ag", "relative_intensity": null, "raman_active": true, "kinetic_energy": "O 82%, Mo 16%"}, {"frequency_cm-1": 249, "symmetry": "Bg", "relative_intensity": null, "raman_active": true, "kinetic_energy": "O 91%", "motion": "bends MoO₄ groups"}, {"frequency_cm-1": 276, "symmetry": "Bu (⊥ b)", "relative_intensity": 8, "raman_active": false, "kinetic_energy": "O 85%", "motion": "bends MoO₄ groups"}, {"frequency_cm-1": 287, "symmetry": "Ag", "relative_intensity": null, "raman_active": true, "kinetic_energy": "O 90%", "motion": "bends MoO₄ groups"}, {"frequency_cm-1": 289, "symmetry": "Au (∥ b)", "relative_intensity": 5, "raman_active": false, "kinetic_energy": "O 92%", "motion": "bends MoO₄ groups"}, {"frequency_cm-1": 295, "symmetry": "Bg", "relative_intensity": null, "raman_active": true, "kinetic_energy": "O 78%, Mo 21%", "motion": "bends MoO₄ groups"}, {"frequency_cm-1": 306, "symmetry": "Au (∥ b)", "relative_intensity": 0, "raman_active": false, "kinetic_energy": "O 98%", "motion": "bends MoO₄ groups"}, {"frequency_cm-1": 317, "symmetry": "Bu (⊥ b)", "relative_intensity": 11, "raman_active": false, "kinetic_energy": "O 89%", "motion": "bends MoO₄ groups"}, {"frequency_cm-1": 317, "symmetry": "Au (∥ b)", "relative_intensity": 0, "raman_active": false, "kinetic_energy": "O 91%", "motion": "bends MoO₄ groups"}, {"frequency_cm-1": 320, "symmetry": "Ag", "relative_intensity": null, "raman_active": true, "kinetic_energy": "O 97%", "motion": "bends MoO₄ groups"}, {"frequency_cm-1": 324, "symmetry": "Ag", "relative_intensity": null, "raman_active": true, "kinetic_energy": "O 94%", "motion": "bends MoO₄ groups"}, {"frequency_cm-1": 329, "symmetry": "Bg", "relative_intensity": null, "raman_active": true, "kinetic_energy": "O 86%", "motion": "bends MoO₄ groups"}, {"frequency_cm-1": 339, "symmetry": "Au (∥ b)", "relative_intensity": 2, "raman_active": false, "kinetic_energy": "O 88%", "motion": "bends MoO₄ groups"}, {"frequency_cm-1": 340, "symmetry": "Bg", "relative_intensity": null, "raman_active": true, "kinetic_energy": "O 78%, Mo 22%", "motion": "bends MoO₄ groups"}, {"frequency_cm-1": 342, "symmetry": "Ag", "relative_intensity": null, "raman_active": true, "kinetic_energy": "O 70%, Mo 29%"}, {"frequency_cm-1": 343, "symmetry": "Bu (⊥ b)", "relative_intensity": 5, "raman_active": false, "kinetic_energy": "O 93%", "motion": "bends MoO₄ groups"}, {"frequency_cm-1": 351, "symmetry": "Bu (⊥ b)", "relative_intensity": 2, "raman_active": false, "kinetic_energy": "O 93%", "motion": "bends MoO₄ groups"}, {"frequency_cm-1": 360, "symmetry": "Au (∥ b)", "relative_intensity": 0, "raman_active": false, "kinetic_energy": "O 98%", "motion": "bends MoO₄ groups"}, {"frequency_cm-1": 365, "symmetry": "Bu (⊥ b)", "relative_intensity": 0, "raman_active": false, "kinetic_energy": "O 88%", "motion": "bends MoO₄ groups"}, {"frequency_cm-1": 372, "symmetry": "Bg", "relative_intensity": null, "raman_active": true, "kinetic_energy": "O 90%", "motion": "bends MoO₄ groups"}, {"frequency_cm-1": 372, "symmetry": "Ag", "relative_intensity": null, "raman_active": true, "kinetic_energy": "O 97%", "motion": "bends MoO₄ groups"}, {"frequency_cm-1": 378, "symmetry": "Au (∥ b)", "relative_intensity": 2, "raman_active": false, "kinetic_energy": "O 93%", "motion": "bends MoO₄ groups"}, {"frequency_cm-1": 387, "symmetry": "Bg", "relative_intensity": null, "raman_active": true, "kinetic_energy": "O 94%", "motion": "bends MoO₄ groups"}, {"frequency_cm-1": 388, "symmetry": "Au (∥ b)", "relative_intensity": 3, "raman_active": false, "kinetic_energy": "O 89%", "motion": "bends MoO₄ groups"}, {"frequency_cm-1": 388, "symmetry": "Ag", "relative_intensity": null, "raman_active": true, "kinetic_energy": "O 94%", "motion": "bends MoO₄ groups"}, {"frequency_cm-1": 390, "symmetry": "Ag", "relative_intensity": null, "raman_active": true, "kinetic_energy": "O 98%", "motion": "bends MoO₄ groups"}, {"frequency_cm-1": 394, "symmetry": "Bu (⊥ b)", "relative_intensity": 0, "raman_active": false, "kinetic_energy": "O 94%", "motion": "bends MoO₄ groups"}, {"frequency_cm-1": 394, "symmetry": "Bg", "relative_intensity": null, "raman_active": true, "kinetic_energy": "O 94%", "motion": "bends MoO₄ groups"}, {"frequency_cm-1": 441, "symmetry": "Bu (⊥ b)", "relative_intensity": 7, "raman_active": false, "kinetic_energy": "O 88%", "motion": "bends MoO₄ groups"}, {"frequency_cm-1": 453, "symmetry": "Au (∥ b)", "relative_intensity": 7, "raman_active": false, "kinetic_energy": "O 95%", "motion": "bends MoO₄ groups"}, {"frequency_cm-1": 488, "symmetry": "Bg", "relative_intensity": null, "raman_active": true, "kinetic_energy": "O 99%", "motion": "bends MoO₄ groups"}, {"frequency_cm-1": 492, "symmetry": "Ag", "relative_intensity": null, "raman_active": true, "kinetic_energy": "O 99%", "motion": "bends MoO₄ groups"}, {"frequency_cm-1": 570, "symmetry": "Au (∥ b)", "relative_intensity": 2, "raman_active": false, "kinetic_energy": "O 73%, Mo 27%", "motion": "stretches Mo–O antisymmetrically"}, {"frequency_cm-1": 571, "symmetry": "Bu (⊥ b)", "relative_intensity": 100, "raman_active": false, "kinetic_energy": "O 72%, Mo 27%", "motion": "stretches Mo–O antisymmetrically"}, {"frequency_cm-1": 651, "symmetry": "Ag", "relative_intensity": null, "raman_active": true, "kinetic_energy": "O 86%", "motion": "stretches Mo–O antisymmetrically"}, {"frequency_cm-1": 655, "symmetry": "Bg", "relative_intensity": null, "raman_active": true, "kinetic_energy": "O 87%", "motion": "stretches Mo–O antisymmetrically"}, {"frequency_cm-1": 694, "symmetry": "Ag", "relative_intensity": null, "raman_active": true, "kinetic_energy": "O 88%", "motion": "stretches Mo–O antisymmetrically"}, {"frequency_cm-1": 703, "symmetry": "Au (∥ b)", "relative_intensity": 22, "raman_active": false, "kinetic_energy": "O 89%", "motion": "stretches Mo–O antisymmetrically"}, {"frequency_cm-1": 706, "symmetry": "Bg", "relative_intensity": null, "raman_active": true, "kinetic_energy": "O 89%", "motion": "stretches Mo–O"}, {"frequency_cm-1": 720, "symmetry": "Bu (⊥ b)", "relative_intensity": 28, "raman_active": false, "kinetic_energy": "O 88%", "motion": "stretches Mo–O antisymmetrically"}, {"frequency_cm-1": 752, "symmetry": "Bu (⊥ b)", "relative_intensity": 38, "raman_active": false, "kinetic_energy": "O 76%, Mo 24%", "motion": "stretches Mo–O antisymmetrically"}, {"frequency_cm-1": 761, "symmetry": "Bg", "relative_intensity": null, "raman_active": true, "kinetic_energy": "O 76%, Mo 24%", "motion": "stretches Mo–O antisymmetrically"}, {"frequency_cm-1": 767, "symmetry": "Ag", "relative_intensity": null, "raman_active": true, "kinetic_energy": "O 78%, Mo 22%", "motion": "stretches Mo–O antisymmetrically"}, {"frequency_cm-1": 778, "symmetry": "Au (∥ b)", "relative_intensity": 31, "raman_active": false, "kinetic_energy": "O 80%, Mo 20%", "motion": "stretches Mo–O antisymmetrically"}, {"frequency_cm-1": 806, "symmetry": "Bg", "relative_intensity": null, "raman_active": true, "kinetic_energy": "O 80%, Mo 20%", "motion": "stretches Mo–O antisymmetrically"}, {"frequency_cm-1": 816, "symmetry": "Bu (⊥ b)", "relative_intensity": 20, "raman_active": false, "kinetic_energy": "O 80%, Mo 20%", "motion": "stretches Mo–O antisymmetrically"}, {"frequency_cm-1": 827, "symmetry": "Bu (⊥ b)", "relative_intensity": 35, "raman_active": false, "kinetic_energy": "O 85%, Mo 15%", "motion": "stretches Mo–O"}, {"frequency_cm-1": 829, "symmetry": "Ag", "relative_intensity": null, "raman_active": true, "kinetic_energy": "O 83%, Mo 17%", "motion": "stretches Mo–O antisymmetrically"}, {"frequency_cm-1": 868, "symmetry": "Au (∥ b)", "relative_intensity": 3, "raman_active": false, "kinetic_energy": "O 88%", "motion": "stretches Mo–O"}, {"frequency_cm-1": 898, "symmetry": "Au (∥ b)", "relative_intensity": 3, "raman_active": false, "kinetic_energy": "O 99%", "motion": "stretches Mo–O symmetrically"}, {"frequency_cm-1": 902, "symmetry": "Ag", "relative_intensity": null, "raman_active": true, "kinetic_energy": "O 99%", "motion": "stretches Mo–O symmetrically"}, {"frequency_cm-1": 906, "symmetry": "Bg", "relative_intensity": null, "raman_active": true, "kinetic_energy": "O 83%, Mo 17%", "motion": "stretches Mo–O antisymmetrically"}, {"frequency_cm-1": 926, "symmetry": "Bu (⊥ b)", "relative_intensity": 4, "raman_active": false, "kinetic_energy": "O 90%", "motion": "stretches Mo–O"}, {"frequency_cm-1": 928, "symmetry": "Bg", "relative_intensity": null, "raman_active": true, "kinetic_energy": "O 90%", "motion": "stretches Mo–O"}, {"frequency_cm-1": 929, "symmetry": "Ag", "relative_intensity": null, "raman_active": true, "kinetic_energy": "O 90%", "motion": "stretches Mo–O"}, {"frequency_cm-1": 936, "symmetry": "Au (∥ b)", "relative_intensity": 12, "raman_active": false, "kinetic_energy": "O 87%", "motion": "stretches Mo–O"}]}, "ground_state": {"method": "r²SCAN", "program": "dft", "energy_above_hull_meV_per_atom": 0, "magnetic_order": "none"}, "notes_on_the_results": {"notes": ["The Born charges, as means over directions and each element's atoms, are 5.65 for Bi, 5.27 for Mo and −2.26 for O. A line's dipole needn't follow from the mean Born charges, since their principal values run from 4.26 to 6.58 for Mo and from −5.10 to −0.54 for O.", "The remaining notes are on the crystal's structure and ground state.", "The ground state's band edges weren't searched for again with spin–orbit coupling, so its gap with that may be too wide.", "Without spin–orbit coupling, a wide gap in r²SCAN of an oxide of Bi is typically within about 10% of the measured edge of absorption."]}, "run_times": {"this_property": ["r²SCAN DFPT Γ-point phonons, permittivity and Born charges with their ground state (34 atoms, 30 k-points, further k-points of its own for the field's response): 3.7 min on 16 vCPUs (Intel Xeon)."]}}